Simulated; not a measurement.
{"formula": "CdIn4Br6", "space_group": "P4/mnc", "property": "phonon spectrum", "method": {"name": "harmonic phonons by finite displacements in r²SCAN+rVV10", "program": "The DFT code for the forces and phonopy 4.13 for the interpolation, with our own scripts for the force constants and sums", "known_error": "In our tests of r²SCAN on insulators without moments, the highest optical frequency at Γ, without any longitudinal shift, was typically 1.3% from the measured one (91 crystals) and the entropy at 298 K 1.2% (62), with nine in ten within about 6 and 4%, but one soft polar mode was 30% too low."}, "notes": ["The force constants are from frozen waves at 6 distinct wavevectors, on a superlattice that is at least 16 Å across.", "The LO–TO splitting is from Born charges and ε∞ found by perturbation theory with r²SCAN.", "The optical frequencies at Γ are without the shift of the longitudinal modes.", "The sums over the modes are given whether or not the crystal survives to each temperature, and leave out anharmonicity and thermal expansion.", "An instability between the calculated wavevectors could be missed, as could a weak one to a uniform strain.", "The Debye temperature is that of a Debye spectrum with the same mean frequency, and can lie far from the usual one, which rests on the sound waves.", "The dispersion's lines are in the reciprocal axes of the conventional cell, and run from Γ up to the wave that doubles the primitive cell. A point with * is interpolated, which is least sure for the lowest branches, and can make a real mode imaginary. At ζ = 0 the longitudinal modes have their shift for that direction.", "The remaining notes are on the crystal's structure and ground state.", "The gap of a halide in r²SCAN+rVV10 is typically 25 to 35% too narrow, by our tests."], "structure": {"cell": {"a": 8.443, "c": 9.342}, "sites": [["Cd", "2a", 0, 0, 0], ["In", "8g", 0.1428, 0.6428, 0.25], ["Br", "4e", 0, 0, 0.2896], ["Br", "8h", 0.1545, 0.297, 0]], "relaxed_in": "r²SCAN+rVV10", "starting_structure": "a guess, made by putting other elements into another crystal's structure, and relaxing or resizing it with learned potentials"}, "values": {"has_imaginary_modes": false, "highest_frequency_cm-1": 177, "optical_frequencies_at_gamma_cm-1": [20, 20, 26, 32, 35, 35, 38, 38, 42, 42, 44, 45, 45, 46, 46, 46, 46, 51, 52, 53, 55, 56, 56, 57, 57, 64, 64, 69, 70, 70, 70, 70, 71, 71, 75, 75, 77, 77, 79, 79, 79, 79, 81, 82, 89, 89, 90, 90, 94, 94, 94, 94, 106, 114, 118, 126, 126, 130, 130, 139, 146, 169, 170], "highest_longitudinal_frequency_at_gamma_cm-1": 176, "frequencies_at_zone_boundary_cm-1": {"X": [21, 21, 26, 26, 28, 28, 33, 33, 36, 36, 38, 38, 42, 42, 44, 44, 45, 45, 46, 46, 54, 54, 55, 55, 58, 58, 59, 59, 64, 64, 67, 67, 69, 69, 69, 69, 76, 76, 76, 76, 78, 78, 82, 82, 85, 85, 86, 86, 90, 90, 96, 96, 101, 101, 103, 103, 115, 115, 129, 129, 135, 135, 144, 144, 169, 169], "M": [21, 21, 23, 23, 23, 23, 31, 31, 36, 36, 41, 41, 42, 42, 46, 46, 47, 47, 51, 51, 51, 51, 56, 56, 58, 58, 61, 61, 64, 64, 66, 66, 68, 68, 68, 68, 69, 69, 76, 76, 77, 77, 81, 81, 83, 83, 85, 85, 87, 87, 88, 88, 110, 110, 111, 111, 111, 111, 130, 130, 136, 136, 142, 142, 169, 169], "Z": [22, 22, 22, 22, 30, 30, 35, 35, 35, 35, 39, 39, 42, 42, 42, 42, 45, 45, 48, 48, 52, 52, 52, 52, 59, 59, 65, 65, 67, 67, 67, 67, 73, 73, 73, 73, 75, 75, 75, 75, 76, 76, 78, 78, 80, 80, 86, 86, 94, 94, 94, 94, 96, 96, 105, 105, 119, 119, 128, 128, 128, 128, 140, 140, 176, 176], "R": [25, 25, 28, 28, 29, 29, 34, 34, 34, 34, 36, 36, 36, 36, 44, 44, 46, 46, 52, 52, 56, 56, 58, 58, 60, 60, 62, 62, 65, 65, 66, 66, 68, 68, 73, 73, 73, 73, 75, 75, 77, 77, 78, 78, 79, 79, 87, 87, 88, 88, 94, 94, 98, 98, 110, 110, 112, 112, 128, 128, 132, 132, 140, 140, 176, 176], "A": [27, 27, 27, 27, 30, 30, 30, 30, 37, 37, 38, 38, 38, 38, 39, 39, 48, 48, 51, 51, 51, 51, 57, 57, 57, 57, 57, 57, 59, 59, 68, 68, 68, 68, 74, 74, 75, 75, 75, 75, 77, 77, 79, 79, 82, 82, 82, 82, 90, 90, 94, 94, 97, 97, 111, 111, 111, 111, 132, 132, 132, 132, 140, 140, 175, 175]}, "dispersion_cm-1": {"(ζ, 0, 0)": {"ζ = 0": [0, 0, 0, 20, 20, 26, 32, 35, 35, 38, 39, 43, 43, 44, 45, 45, 46, 46, 46, 51, 52, 53, 55, 56, 56, 56, 57, 64, 64, 69, 70, 70, 70, 70, 71, 71, 75, 75, 76, 77, 79, 79, 79, 79, 81, 82, 87, 89, 89, 89, 90, 94, 94, 94, 106, 114, 118, 118, 126, 126, 130, 139, 142, 146, 169, 170], "ζ = 1/4*": [13, 15, 22, 22, 23, 26, 32, 35, 35, 38, 39, 40, 40, 43, 43, 44, 45, 47, 48, 50, 53, 54, 55, 55, 57, 58, 58, 62, 65, 65, 68, 69, 69, 69, 70, 72, 75, 75, 76, 77, 79, 80, 80, 80, 82, 84, 85, 88, 89, 91, 93, 93, 96, 96, 108, 109, 116, 117, 127, 129, 130, 140, 141, 145, 169, 170], "ζ = 1/2": [21, 21, 26, 26, 28, 28, 33, 33, 36, 36, 38, 38, 42, 42, 44, 44, 45, 45, 46, 46, 54, 54, 55, 55, 58, 58, 59, 59, 64, 64, 67, 67, 69, 69, 69, 69, 76, 76, 76, 76, 78, 78, 82, 82, 85, 85, 86, 86, 90, 90, 96, 96, 101, 101, 103, 103, 115, 115, 129, 129, 135, 135, 144, 144, 169, 169]}, "(ζ, ζ, 0)": {"ζ = 0": [0, 0, 0, 20, 20, 26, 32, 35, 35, 38, 39, 43, 43, 44, 45, 45, 46, 46, 46, 51, 52, 53, 55, 56, 56, 56, 57, 64, 64, 69, 70, 70, 70, 70, 71, 71, 75, 75, 76, 77, 79, 79, 79, 79, 81, 82, 87, 89, 89, 89, 90, 94, 94, 94, 106, 114, 118, 118, 126, 126, 130, 139, 142, 146, 169, 170], "ζ = 1/4*": [15, 17, 23, 24, 25, 29, 34, 35, 35, 36, 37, 39, 41, 42, 42, 43, 43, 47, 49, 51, 53, 55, 55, 56, 57, 58, 60, 60, 64, 65, 67, 68, 68, 69, 69, 70, 74, 74, 77, 77, 78, 79, 79, 81, 83, 85, 86, 86, 88, 89, 90, 93, 99, 100, 109, 110, 114, 117, 129, 130, 131, 138, 142, 145, 169, 170], "ζ = 1/2": [21, 21, 23, 23, 23, 23, 31, 31, 36, 36, 41, 41, 42, 42, 46, 46, 47, 47, 51, 51, 51, 51, 56, 56, 58, 58, 61, 61, 64, 64, 66, 66, 68, 68, 68, 68, 69, 69, 76, 76, 77, 77, 81, 81, 83, 83, 85, 85, 87, 87, 88, 88, 110, 110, 111, 111, 111, 111, 130, 130, 136, 136, 142, 142, 169, 169]}, "(0, 0, ζ)": {"ζ = 0": [0, 0, 0, 20, 20, 26, 32, 35, 35, 38, 38, 43, 43, 44, 45, 45, 46, 46, 46, 48, 51, 52, 53, 56, 56, 57, 57, 64, 64, 69, 70, 70, 70, 70, 71, 71, 75, 75, 77, 77, 77, 79, 79, 79, 79, 82, 89, 89, 89, 90, 94, 94, 94, 94, 106, 114, 118, 123, 126, 126, 130, 130, 139, 146, 169, 176], "ζ = 1/4*": [13, 13, 21, 22, 22, 27, 31, 34, 34, 37, 37, 42, 42, 43, 43, 44, 46, 48, 48, 48, 49, 50, 54, 55, 55, 61, 61, 62, 64, 69, 70, 70, 70, 71, 71, 74, 74, 75, 76, 76, 77, 78, 78, 79, 80, 83, 85, 88, 90, 93, 93, 93, 95, 95, 106, 114, 115, 122, 126, 126, 130, 130, 139, 144, 172, 177], "ζ = 1/2": [22, 22, 22, 22, 30, 30, 35, 35, 35, 35, 39, 39, 42, 42, 42, 42, 45, 45, 48, 48, 52, 52, 52, 52, 59, 59, 65, 65, 67, 67, 67, 67, 73, 73, 73, 73, 75, 75, 75, 75, 76, 76, 78, 78, 80, 80, 86, 86, 94, 94, 94, 94, 96, 96, 105, 105, 119, 119, 128, 128, 128, 128, 140, 140, 176, 176]}}, "density_of_states": {"bin_width_cm-1": 10, "percent_of_modes": [0, 1, 8, 11, 9, 12, 12, 14, 10, 5, 3, 4, 3, 4, 2, 0, 1, 2]}, "mean_frequency_cm-1": 73, "mean_frequency_by_element_cm-1": {"Cd": 93, "In": 51, "Br": 84}, "debye_temperature_of_the_mean_frequency_K": 140, "widest_gap_cm-1": 23, "branch_groups": [{"branches": 64, "range_cm-1": [0, 146], "kinetic_energy_percent": {"Br": 55, "In": 37}}, {"branches": 2, "range_cm-1": [169, 177], "kinetic_energy_percent": {"Br": 50, "Cd": 48}}], "zero_point_energy_meV_per_atom": 13.6, "vibrational_free_energy_meV_per_atom": {"50 K": 11, "100 K": 0, "200 K": -39, "298 K": -89, "600 K": -289, "1000 K": -614}, "vibrational_entropy_J_per_K_mol_atoms": {"50 K": 14.1, "100 K": 28.1, "200 K": 44.4, "298 K": 54.2, "600 K": 71.5, "1000 K": 84.2}, "isochoric_heat_capacity_J_per_K_mol_atoms": {"50 K": 17.4, "100 K": 22.4, "200 K": 24.3, "298 K": 24.6, "600 K": 24.9, "1000 K": 24.9}, "isochoric_specific_heat_at_298_K_J_per_g_K": 0.258, "mean_on_site_force_constant_N_per_m": {"Cd": 74, "In": 22, "Br": 38}, "rms_displacement_along_one_axis_at_298_K_Å": {"Cd": 0.151, "In": 0.21, "Br": 0.153}, "rms_displacement_along_one_axis_at_0_K_Å": {"Cd": 0.048, "In": 0.06, "Br": 0.054}, "rms_displacement_by_axis_at_298_K_Å": {"Cd": {"c": 0.14, "perpendicular to c": 0.156}, "In": {"c": 0.224, "perpendicular to c": 0.202}, "Br": {"c": 0.153, "perpendicular to c": 0.153}}}, "ground_state": {"method": "r²SCAN+rVV10", "program": "dft", "energy_above_hull_meV_per_atom": 4, "magnetic_order": "none"}, "notes_on_the_results": {"notes": ["The zone's boundary is listed only where a wave doubles the cell. The softest mode there has 85% of its kinetic energy on In and 12% on Br, and moves the atoms mostly along c. In moves furthest."]}, "run_times": {"this_property": ["r²SCAN+rVV10 single point (22 atoms, 32 k-points): 16 s on 4 vCPUs (AMD EPYC).", "r²SCAN+rVV10 single point, 47 runs: from 9 s (22 atoms, 32 k-points) to 2.8 min (44 atoms, 16 k-points) on 16 vCPUs, summing to 25 min.", "r²SCAN DFPT permittivity and Born charges with their ground state (22 atoms, 36 k-points, further k-points of its own for the field's response): 19 s on 16 vCPUs (AMD EPYC).", "phonopy, phonon spectrum and thermal properties from given force constants (22 atoms): 3 s on 4 vCPUs (AMD EPYC).", "phonopy, phonon density of states from given force constants (22 atoms): 2 s on 4 vCPUs (AMD EPYC).", "phonopy, phonon dispersion from given force constants (22 atoms): 2 s on 4 vCPUs (AMD EPYC).", "Together these used 6.7 vCPU-hours."]}}